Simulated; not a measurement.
{"formula": "Sr4AlTaO8", "space_group": "Cmmm", "property": "orbital make-up of the electronic states", "method": {"name": "r²SCAN, with Löwdin's projections of the states", "program": "our DFT code", "known_error": "In our tests on 61 crystals, our DFT code and VASP agreed within 0.05 eV on a centre and 1 point on a share nine times in ten, but another choice of orbitals often changes a share by 10 to 60% of itself, and typically moves a centre by 0.1 eV, or by 0.3 for an early metal's d and 0.7 for a metal's p."}, "notes": ["Our DFT code projects the states on free atoms' orbitals, made orthogonal by Löwdin's method, and our own script averages over energy, so counts and shares are approximate.", "A shell's centre is the mean energy of the middle 80% of its filled states, over all its element's atoms, and its marks are the means around their 10% and 90% points. Its count includes its share of the bonds, so a formally empty shell has one too.", "What a shell has below the lowest energy that is counted, as in the 2s bands of N, O and F, is left out, so its count can be short.", "Energies are from the valence-band top, and states are counted down to −12 eV. A shell may have gaps between its marks, so its centre is a mean and needn't be a level. Weight in a distant band can pull a mark far out, and the centre too.", "The shares of the highest filled and the lowest empty state are means over any states that are degenerate with them. Those within 0.3 eV can differ, since a flatter band nearby can outweigh that state.", "The rest of the states lies in shells that aren't named, such as most elements' outer s, or in no orbital, as between the atoms. Most metals' empty p shells aren't projected on, so their neighbours' counts and shares take in part of that weight.", "The empty d shell of Sr is projected on for the shares, and not for the counts.", "The d shell of Sr is wide enough to take in part of the neighbours' states, so its weight in the filled states can be too high.", "These states are calculated without spin–orbit coupling, which would split Ta 5d.", "The remaining notes are on the crystal's structure and ground state.", "In a wide-gap oxide of Ti, V, Nb, Ta, Mo or W, the gap in r²SCAN is typically 0 to 15% below the measured edge of absorption, by our tests."], "structure": {"cell": {"a": 5.476, "b": 12.657, "c": 5.464}, "sites": [["Sr", "4i", 0, 0.3502, 0], ["Sr", "4j", 0, 0.1448, 0.5], ["Al", "2a", 0, 0, 0], ["Ta", "2c", 0.5, 0, 0.5], ["O", "4i", 0, 0.1555, 0], ["O", "4j", 0, 0.3405, 0.5], ["O", "8o", 0.2461, 0, 0.2469]], "relaxed_in": "r²SCAN", "starting_structure": "a guess, made by putting other elements into another crystal's structure, and relaxing or resizing it with learned potentials"}, "values": {"filled_shells": {"Al 3p": {"electrons_per_atom": 0.6, "centre_eV": -3.78, "lower_mark_eV": -5.4, "upper_mark_eV": -1.5}, "Ta 5d": {"electrons_per_atom": 2.4, "centre_eV": -4.09, "lower_mark_eV": -5.4, "upper_mark_eV": -2.8}, "O 2p": {"electrons_per_atom": 5.2, "centre_eV": -2.14, "lower_mark_eV": -4.5, "upper_mark_eV": -0.5}}, "shares_within_0.3_eV_of_the_valence_band_top_percent": {"O 2p": 94, "Sr 4d": 3, "the rest": 2}, "shares_within_0.3_eV_of_the_conduction_band_bottom_percent": {"Ta 5d": 57, "Sr 4d": 23, "O 2p": 16, "the rest": 3}, "shares_of_the_highest_filled_state_percent": {"O 2p": 98, "the rest": 2}, "shares_of_the_lowest_empty_state_percent": {"Ta 5d": 49, "Sr 4d": 36, "O 2p": 14, "the rest": 1}}, "ground_state": {"method": "r²SCAN", "program": "our DFT code", "energy_above_hull_meV_per_atom": 0, "magnetic_order": "none"}, "run_times": {"this_property": ["Our DFT code, r²SCAN single point with density of states, 2 runs (14 atoms, 5×5×5 k-mesh, 1,210-point k-mesh for the density of states): 18 to 22 s each on 16 vCPUs (AMD EPYC).", "Of these, the runs added for the analysis of the shells (methods run: r²SCAN) used 4.8 vCPU-minutes.", "Of these, the runs added for the analysis of the band edges (methods run: r²SCAN) used 5.9 vCPU-minutes.", "A calculation may also rest on runs that weren't added for it."]}}